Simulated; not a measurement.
{"series": "The cleavage of zinc-blende GaAs on (1 1 0), with H between sites", "what_changes": "the coverage", "about": "These values are gathered from the members' own records, and the series may have further members that aren't given here. A pair of members is compared in the methods that have both. The methods disagree on it if two put it in opposite orders, each by more than any stated margin, and it's otherwise too close to tell if one is within that margin. Signs are counted likewise. A percentage is null where the mean size is within the margin. Agreement between methods doesn't show that they're right.", "quantities": [{"quantity": "the change in the relaxed work of separation, in eV for each guest", "methods_and_checks": ["The work of separation is the energy to part the crystal at a cut, per unit area, and so is the sum of the two new faces' energies. The rigid one moves the two sides apart with no atom relaxed, and the traction is its slope with the opening. The relaxed work's change for each guest is the guest's energy on the new face less that in the crystal, which is the segregation energy in Rice and Wang's theory of embrittlement. A negative one weakens the crystal. The number of guests is fixed, as in a fast fracture, and every cell is neutral. r²SCAN relaxed a member in VASP 6.6.1 (a patched build), and any other functional is a single point on its structures, strained to its own lattice but for HSE06 and r²SCAN+rVV10. Values of this sort haven't been checked against measurements."], "members": [{"member": "2.2 per nm²", "note": "From either of two starts, a single point for PBEsol's value kept under half the moments of the state that it repeats, so it may be another magnetic state's. HSE06 gave no result with the guests. One of its runs didn't converge, or ran out of time, from either of two starts.", "r2SCAN": -1.17, "PBEsol": -0.92, "r2SCAN+rVV10": -1.2}, {"member": "4.4 per nm²", "note": "From either of two starts, a single point for PBEsol's value kept under half the moments of the state that it repeats, so it may be another magnetic state's.", "r2SCAN": -1.14, "PBEsol": -0.82, "r2SCAN+rVV10": -1.17, "HSE06": -1.19}, {"member": "8.8 per nm²", "note": "The parted crystal is nearly as low as the guests' form in the crystal, or lower. So that form is probably only metastable, and a crack with the guests on its faces, which wasn't searched, may lie lower. ", "r2SCAN": -0.67, "PBEsol": -0.54, "r2SCAN+rVV10": -0.65, "HSE06": -0.67}], "agreement": {"margin": 0.03, "all methods": {"on_each_member's_sign": {"agree": 3, "disagree": 0}, "on_each_pair's_order": {"agree": 2, "disagree": 0, "too_close_to_tell": 1}}, "PBEsol against r2SCAN": {"on_each_member's_sign": {"agree": 3, "disagree": 0}, "on_each_pair's_order": {"agree": 2, "disagree": 0, "too_close_to_tell": 1}, "mean_difference": 0.233, "mean_absolute_difference_as_percent_of_the_mean_size": 23.5, "mean_absolute_difference_in_changes_between_members_as_percent_of_their_mean_size": 38.0}, "r2SCAN+rVV10 against r2SCAN": {"on_each_member's_sign": {"agree": 3, "disagree": 0}, "on_each_pair's_order": {"agree": 2, "disagree": 0, "too_close_to_tell": 1}, "mean_difference": -0.0133, "mean_absolute_difference_as_percent_of_the_mean_size": 2.7, "mean_absolute_difference_in_changes_between_members_as_percent_of_their_mean_size": 10.0}, "HSE06 against r2SCAN": {"on_each_member's_sign": {"agree": 2, "disagree": 0}, "on_each_pair's_order": {"agree": 1, "disagree": 0}, "mean_difference": -0.025, "mean_absolute_difference_as_percent_of_the_mean_size": 2.8, "mean_absolute_difference_in_changes_between_members_as_percent_of_their_mean_size": 10.6}}}, {"quantity": "the change in the peak of the rigid traction, in per cent"}]}